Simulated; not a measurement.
{"material": "Fm-3m PbS(100) on P6₃/mmc CuAlO₂(10-10)", "family": "junctions of semiconductors and insulators", "design": {"substrate": "CuAlO2 P6_3/mmc", "film": "PbS", "fit": 1}, "method": "One abrupt interface between two stoichiometric slabs in vacuum, at 0 K, with the film strained to the substrate. Indices are on the axes of each space group's standard setting. Each crystal was relaxed beforehand in r²SCAN+rVV10 in VASP. The learned potential PET-MAD ranked its faces and endings, and with D3 chose the arrangement, and but for magnetic metals and some other magnets set the film's thinning and inner displacements and each slab's far face, which DFT holds as they are. r²SCAN+rVV10 in our DFT code (PAW, 480 eV, dipole correction) relaxed up to 6 Å on each side of the interface, and the same atoms of each slab alone, for up to three pairs of endings. The values are those of the pair with the highest work of separation less the cost of its two cuts, which is the potential's less what the bare slabs gain in DFT. Band edges are those of the unstrained bulk crystals in HSE06, plus any spin–orbit shift, lined up by the atoms' potentials in each slab's middle, and followed to the interface along any field there. The spin–orbit shifts of PbS are HSE06's own, on that build. They're how far the whole zone's edges move, against the mean potential, when the coupling is turned on. The spin–orbit shifts of CuAlO₂ are from r²SCAN in VASP.", "check_against_measurements": {"summary": "The valence offsets were compared with published measurements on 103 pairs, whatever face was measured, and the conduction offsets on 40, many of them derived from measured gaps. They were 0.91 and 0.93 eV off (root mean square). Half of the valence offsets were within 0.38 eV, but 19 missed by over 1 eV, and the worst by 3.9 eV. Sorted afterwards, those with a face that is said to be made neutral by a partly filled plane, or with a warning of a field, did no better than predicting no change, and those with a gap of over 6 eV were about 1.2 eV off. The work and the dipole are unchecked. About a fifth of the library was added after this comparison: most of its magnets, ordered alloys and semimetals, every crystal of over 24 atoms, and those with Pr, Nd or a noble gas.", "properties": {"valence offset": {"bar": "missed, with a mean error in a change of 0.92 eV, against a bar of 0.35 and 1.76 for predicting no change", "least_change_taken_as_resolved": "0.95 eV"}, "conduction offset": {"bar": "missed, with a mean error in a change of 0.70 eV, against a bar of 0.35 and 1.42 for predicting no change", "least_change_taken_as_resolved": "0.95 eV"}}}, "known_limit": "Our DFT code often warns that a k-mesh, which is shifted off Γ, lacks the crystal's symmetry. For 107 bulk crystals with that warning, the HSE06 gaps were within 0.1 eV of VASP's. Its effect on the slabs is untested.", "warnings": ["Nothing tests how far the two crystals would react in time, or whether this interface could be grown. Other faces, endings or oxygen contents can give very different values."], "caution": "Some of these results are doubtful; see the notes after them.", "substrate": {"formula": "CuAlO2", "space_group": "P6_3/mmc", "lattice_lengths_A": [2.834, 2.834, 11.297], "face": "(10-10)", "cells_in_the_ending": 1, "outer_planes_before_relaxing": "CuO₂, Al₂ at 0.8 Å, CuO₂ at 1.6 Å, CuO₂ at 2.5 Å", "on_the_relaxed_bare_face": "each element's outermost atom lies at a depth of 0.0 Å for Cu, 0.0 Å for O and 0.8 Å for Al", "hse06_gap_eV": 3.5, "r2scan_rvv10_gap_without_spin_orbit_coupling_eV": 2.26, "spin_orbit_coupling_included": true, "bare_ionisation_energy_eV": 6.17, "bare_electron_affinity_eV": 2.67}, "film": {"formula": "PbS", "space_group": "Fm-3m", "lattice_lengths_A": [5.944, 5.944, 5.944], "face": "(100)", "cells_in_the_ending": 1, "outer_planes_before_relaxing": "PbS, PbS at 3.0 Å", "on_the_relaxed_bare_face": "each element's outermost atom lies at a depth of 0.0 Å for Pb and 0.2 Å for S", "note": "The lattice lengths are the unstrained crystal's, and the bare levels the strained film's.", "hse06_gap_eV": 0.3, "r2scan_rvv10_gap_without_spin_orbit_coupling_eV": 0.59, "spin_orbit_coupling_included": true, "bare_ionisation_energy_eV": 4.1, "bare_electron_affinity_eV": 3.8}, "fit": "4 cells of PbS(100) on 2 of CuAlO₂(10-10), with [001] along [1-210], in 64.0 Å² and 192 atoms; the film is strained by −4.7% and −5.0% in the plane and +1.3% along its normal", "values": {"valence_offset_eV": 2.05, "conduction_offset_eV": -1.15, "work_of_separation_J_per_m2": 0.49, "shortest_distance_across_A": 2.98, "interface_dipole_eV": -0.02, "alignment": "straddling (type I), with the lower conduction edge in PbS and the higher valence edge in PbS"}, "standard_errors": {}, "definitions": {"valence_offset_eV": "The film's valence edge less the substrate's.", "conduction_offset_eV": "The film's conduction edge less the substrate's.", "work_of_separation_J_per_m2": "The energy to part the interface into two relaxed slabs, with the film still strained.", "shortest_distance_across_A": "The shortest distance between an atom of the substrate and one of the film.", "interface_dipole_eV": "How far joining raises the film's levels against the substrate's, from where a common vacuum level puts them."}, "search": ["the learned potential PET-MAD, with D3's dispersion, relaxed 32 placings, and has a work of separation of 0.50 J/m² for this one", "CuAlO₂ ends, before relaxing and in one cell of its face, in CuO₂, Al₂ at 0.8 Å, CuO₂ at 1.6 Å, CuO₂ at 2.5 Å", "PbS ends, before relaxing and in one cell of its face, in PbS, PbS at 3.0 Å"], "other_endings": [], "bonding": "shortest distance across 2.98 Å (Pb–Cu, the film's atom first); contacts within 1.17 times their covalent radii and 0.7 Å of both atoms' shortest: Pb–Cu 3.1 per nm² at 2.98–2.99 Å", "structure": {"cell_A": [[5.667, 0.0, 0.0], [0.0, 11.297, 0.0], [0.0, 0.0, 56.0]], "symbols": "Cu O O Al Al Cu O O Cu O O Al Al Cu O O Cu O O Al Al Cu O O Cu O O Al Al Cu O O Cu O O Al Al Cu O O Cu O O Al Al Cu O O Cu O O Al Al Cu O O Cu O O Al Al Cu O O Cu O O Al Al Cu O O Cu O O Al Al Cu O O Cu O O Al Al Cu O O Cu O O Al Al Cu O O Cu O O Al Al Cu O O Cu O O Al Al Cu O O Cu O O Al Al Cu O O Cu O O Al Al Cu O O Pb S Pb S Pb S Pb S Pb S Pb S Pb S Pb S Pb S Pb S Pb S Pb S Pb S Pb S Pb S Pb S Pb S Pb S Pb S Pb S Pb S Pb S Pb S Pb S Pb S Pb S Pb S Pb S Pb S Pb S Pb S Pb S", "substrate_atoms": 128, "positions_from_the_learned_potential_A": [[0.0, 2.82, 6.61], [5.67, 0.96, 6.63], [5.66, 4.68, 6.64], [1.42, 0.2, 7.45], [1.42, 5.44, 7.45], [2.83, 8.47, 8.26], [2.83, 10.34, 8.16], [2.83, 6.6, 8.16], [1.42, 2.82, 9.14], [1.42, 0.97, 9.14], [1.42, 4.68, 9.14], [5.67, 11.27, 9.9], [5.67, 5.67, 9.9], [1.42, 8.47, 10.7], [1.42, 10.32, 10.71], [1.42, 6.62, 10.71], [0.0, 2.82, 11.54], [0.0, 0.96, 11.54], [5.67, 4.69, 11.54], [1.42, 0.0, 12.36], [1.42, 5.65, 12.36], [2.83, 8.47, 13.18], [2.83, 10.33, 13.18], [2.83, 6.61, 13.18], [1.42, 2.82, 14.0], [1.42, 0.96, 14.0], [1.42, 4.69, 14.0], [0.0, 0.0, 14.82], [0.0, 5.65, 14.82], [1.42, 8.47, 15.63], [1.42, 10.33, 15.63], [1.42, 6.61, 15.63], [0.0, 2.82, 16.45], [0.0, 0.96, 16.45], [0.0, 4.69, 16.45], [1.42, 0.0, 17.27], [1.42, 5.65, 17.27], [2.83, 8.47, 18.09], [2.83, 10.33, 18.09], [2.83, 6.61, 18.09], [1.42, 2.82, 18.91], [1.42, 0.96, 18.91], [1.42, 4.69, 18.91], [0.0, 0.0, 19.72], [0.0, 5.65, 19.72], [1.42, 8.47, 20.54], [1.42, 10.34, 20.55], [1.42, 6.6, 20.55], [0.0, 2.82, 21.39], [0.0, 0.97, 21.38], [0.0, 4.68, 21.39], [1.42, 0.02, 22.18], [1.42, 5.63, 22.18], [2.84, 8.48, 22.95], [2.84, 10.33, 22.97], [2.83, 6.62, 22.97], [1.42, 2.83, 23.84], [1.42, 0.95, 23.93], [1.42, 4.7, 23.93], [0.0, 11.12, 24.61], [0.0, 5.83, 24.61], [1.4, 8.48, 25.5], [1.41, 10.35, 25.47], [1.4, 6.6, 25.48], [2.83, 2.82, 6.61], [2.83, 0.96, 6.63], [2.83, 4.68, 6.64], [4.25, 0.2, 7.45], [4.25, 5.44, 7.45], [5.66, 8.47, 8.26], [5.67, 10.34, 8.16], [5.66, 6.6, 8.16], [4.25, 2.82, 9.14], [4.25, 0.97, 9.14], [4.25, 4.68, 9.14], [2.83, 11.27, 9.9], [2.83, 5.67, 9.9], [4.25, 8.47, 10.7], [4.25, 10.32, 10.71], [4.25, 6.62, 10.71], [2.83, 2.82, 11.54], [2.83, 0.96, 11.54], [2.83, 4.69, 11.54], [4.25, 0.0, 12.36], [4.25, 5.65, 12.36], [5.67, 8.47, 13.18], [5.67, 10.33, 13.18], [5.67, 6.61, 13.18], [4.25, 2.82, 14.0], [4.25, 0.96, 14.0], [4.25, 4.69, 14.0], [2.83, 0.0, 14.82], [2.83, 5.65, 14.82], [4.25, 8.47, 15.63], [4.25, 10.33, 15.63], [4.25, 6.61, 15.63], [2.83, 2.82, 16.45], [2.83, 0.96, 16.45], [2.83, 4.69, 16.45], [4.25, 0.0, 17.27], [4.25, 5.65, 17.27], [5.67, 8.47, 18.09], [5.67, 10.33, 18.09], [5.67, 6.61, 18.09], [4.25, 2.82, 18.91], [4.25, 0.96, 18.91], [4.25, 4.69, 18.91], [2.83, 0.0, 19.72], [2.83, 5.65, 19.72], [4.25, 8.47, 20.54], [4.25, 10.34, 20.55], [4.25, 6.6, 20.55], [2.84, 2.82, 21.39], [2.84, 0.97, 21.38], [2.83, 4.68, 21.39], [4.25, 0.02, 22.18], [4.25, 5.63, 22.18], [0.0, 8.47, 22.94], [0.0, 10.33, 22.95], [0.0, 6.62, 22.95], [4.24, 2.83, 23.84], [4.25, 0.95, 23.93], [4.25, 4.7, 23.93], [2.84, 11.11, 24.64], [2.84, 5.85, 24.64], [4.28, 8.48, 25.5], [4.27, 10.35, 25.47], [4.27, 6.6, 25.48], [5.67, 2.97, 49.39], [2.83, 2.97, 49.21], [2.83, 2.97, 46.41], [0.0, 2.97, 46.54], [5.66, 2.98, 43.31], [2.83, 2.98, 43.31], [2.83, 2.98, 40.29], [5.66, 2.98, 40.29], [5.66, 2.98, 37.28], [2.83, 2.98, 37.28], [2.83, 2.98, 34.27], [5.66, 2.98, 34.27], [0.0, 2.98, 31.13], [2.84, 2.97, 31.1], [2.84, 2.98, 28.24], [0.0, 2.97, 28.33], [5.67, 8.62, 49.39], [2.83, 8.62, 49.21], [2.83, 8.62, 46.41], [0.0, 8.62, 46.54], [5.66, 8.63, 43.31], [2.83, 8.63, 43.31], [2.83, 8.63, 40.29], [5.66, 8.63, 40.29], [5.66, 8.63, 37.28], [2.83, 8.63, 37.28], [2.83, 8.63, 34.27], [5.66, 8.63, 34.27], [5.67, 8.62, 31.18], [2.83, 8.62, 31.12], [2.83, 8.62, 28.12], [0.0, 8.61, 28.39], [2.83, 5.79, 49.39], [0.0, 5.8, 49.21], [0.0, 5.8, 46.41], [2.84, 5.8, 46.54], [2.83, 5.8, 43.31], [5.66, 5.8, 43.31], [5.66, 5.8, 40.29], [2.83, 5.8, 40.29], [2.83, 5.8, 37.28], [5.66, 5.8, 37.28], [5.66, 5.8, 34.27], [2.83, 5.8, 34.27], [2.83, 5.81, 31.19], [0.0, 5.79, 31.11], [5.67, 5.82, 28.12], [2.83, 5.79, 28.46], [2.83, 0.14, 49.39], [0.0, 0.15, 49.21], [0.0, 0.15, 46.41], [2.84, 0.15, 46.54], [2.83, 0.15, 43.31], [5.66, 0.15, 43.31], [5.66, 0.15, 40.29], [2.83, 0.15, 40.29], [2.83, 0.15, 37.28], [5.66, 0.15, 37.28], [5.66, 0.15, 34.27], [2.83, 0.15, 34.27], [2.83, 0.14, 31.17], [0.0, 0.14, 31.06], [5.67, 0.11, 28.14], [2.84, 0.15, 28.42]], "relaxed_positions_A": [[0.0, 2.82, 6.61], [5.67, 0.96, 6.63], [5.66, 4.68, 6.64], [1.42, 0.2, 7.45], [1.42, 5.44, 7.45], [2.83, 8.47, 8.26], [2.83, 10.34, 8.16], [2.83, 6.6, 8.16], [1.42, 2.82, 9.14], [1.42, 0.97, 9.14], [1.42, 4.68, 9.14], [5.67, 11.27, 9.9], [5.67, 5.67, 9.9], [1.42, 8.47, 10.7], [1.42, 10.32, 10.71], [1.42, 6.62, 10.71], [0.0, 2.82, 11.54], [0.0, 0.96, 11.54], [5.67, 4.69, 11.54], [1.42, 0.0, 12.36], [1.42, 5.65, 12.36], [2.83, 8.47, 13.18], [2.83, 10.33, 13.18], [2.83, 6.61, 13.18], [1.42, 2.82, 14.0], [1.42, 0.96, 14.0], [1.42, 4.69, 14.0], [0.0, 0.0, 14.82], [0.0, 5.65, 14.82], [1.42, 8.47, 15.63], [1.42, 10.33, 15.63], [1.42, 6.61, 15.63], [0.0, 2.82, 16.45], [0.0, 0.96, 16.45], [0.0, 4.69, 16.45], [1.42, 0.0, 17.27], [1.42, 5.65, 17.27], [2.83, 8.47, 18.09], [2.83, 10.33, 18.09], [2.83, 6.61, 18.09], [1.42, 2.82, 18.91], [1.42, 0.96, 18.91], [1.42, 4.69, 18.91], [0.0, 0.0, 19.72], [0.0, 5.65, 19.72], [1.42, 8.47, 20.54], [1.42, 10.34, 20.54], [1.42, 6.6, 20.54], [-0.0, 2.83, 21.38], [0.0, 0.98, 21.37], [-0.0, 4.67, 21.38], [1.42, 0.03, 22.18], [1.42, 5.63, 22.18], [2.83, 8.48, 22.96], [2.83, 10.34, 22.96], [2.83, 6.62, 22.96], [1.42, 2.83, 23.83], [1.42, 0.96, 23.91], [1.42, 4.7, 23.91], [0.0, 11.12, 24.6], [0.0, 5.83, 24.6], [1.38, 8.48, 25.49], [1.4, 10.34, 25.43], [1.4, 6.61, 25.43], [2.83, 2.82, 6.61], [2.83, 0.96, 6.63], [2.83, 4.68, 6.64], [4.25, 0.2, 7.45], [4.25, 5.44, 7.45], [5.66, 8.47, 8.26], [5.67, 10.34, 8.16], [5.66, 6.6, 8.16], [4.25, 2.82, 9.14], [4.25, 0.97, 9.14], [4.25, 4.68, 9.14], [2.83, 11.27, 9.9], [2.83, 5.67, 9.9], [4.25, 8.47, 10.7], [4.25, 10.32, 10.71], [4.25, 6.62, 10.71], [2.83, 2.82, 11.54], [2.83, 0.96, 11.54], [2.83, 4.69, 11.54], [4.25, 0.0, 12.36], [4.25, 5.65, 12.36], [5.67, 8.47, 13.18], [5.67, 10.33, 13.18], [5.67, 6.61, 13.18], [4.25, 2.82, 14.0], [4.25, 0.96, 14.0], [4.25, 4.69, 14.0], [2.83, 0.0, 14.82], [2.83, 5.65, 14.82], [4.25, 8.47, 15.63], [4.25, 10.33, 15.63], [4.25, 6.61, 15.63], [2.83, 2.82, 16.45], [2.83, 0.96, 16.45], [2.83, 4.69, 16.45], [4.25, 0.0, 17.27], [4.25, 5.65, 17.27], [5.67, 8.47, 18.09], [5.67, 10.33, 18.09], [5.67, 6.61, 18.09], [4.25, 2.82, 18.91], [4.25, 0.96, 18.91], [4.25, 4.69, 18.91], [2.83, 0.0, 19.72], [2.83, 5.65, 19.72], [4.25, 8.47, 20.54], [4.25, 10.34, 20.54], [4.25, 6.6, 20.54], [2.83, 2.83, 21.38], [2.83, 0.98, 21.37], [2.83, 4.67, 21.38], [4.25, 0.03, 22.18], [4.25, 5.63, 22.18], [0.0, 8.47, 22.94], [0.0, 10.33, 22.94], [-0.0, 6.62, 22.94], [4.25, 2.83, 23.83], [4.25, 0.96, 23.91], [4.25, 4.7, 23.91], [2.83, 11.11, 24.64], [2.83, 5.85, 24.64], [4.29, 8.48, 25.49], [4.27, 10.34, 25.43], [4.27, 6.61, 25.43], [5.67, 2.94, 49.22], [2.84, 2.95, 49.04], [2.84, 2.95, 46.24], [0.01, 2.95, 46.37], [5.67, 2.95, 43.13], [2.83, 2.95, 43.13], [2.83, 2.95, 40.12], [5.67, 2.95, 40.12], [5.67, 2.95, 37.11], [2.83, 2.95, 37.11], [2.83, 2.95, 34.1], [5.67, 2.95, 34.1], [0.0, 2.95, 30.95], [2.83, 2.95, 30.87], [2.83, 2.96, 27.98], [0.0, 2.95, 28.03], [5.67, 8.59, 49.22], [2.84, 8.59, 49.04], [2.84, 8.6, 46.24], [0.01, 8.59, 46.37], [5.67, 8.6, 43.13], [2.83, 8.6, 43.13], [2.83, 8.6, 40.12], [5.67, 8.6, 40.12], [5.67, 8.6, 37.11], [2.83, 8.6, 37.11], [2.83, 8.6, 34.1], [5.67, 8.6, 34.1], [5.67, 8.6, 31.07], [2.83, 8.6, 30.98], [2.83, 8.6, 28.1], [0.0, 8.59, 28.2], [2.84, 5.77, 49.22], [0.01, 5.77, 49.04], [0.0, 5.77, 46.24], [2.84, 5.77, 46.37], [2.83, 5.78, 43.13], [5.67, 5.78, 43.13], [5.67, 5.78, 40.12], [2.83, 5.78, 40.12], [2.83, 5.78, 37.11], [5.67, 5.78, 37.11], [5.67, 5.78, 34.1], [2.83, 5.78, 34.1], [2.83, 5.77, 31.07], [0.0, 5.77, 31.0], [5.67, 5.8, 28.11], [2.83, 5.76, 28.31], [2.84, 0.12, 49.22], [0.01, 0.12, 49.04], [0.0, 0.12, 46.24], [2.84, 0.12, 46.37], [2.83, 0.13, 43.13], [5.67, 0.13, 43.13], [5.67, 0.13, 40.12], [2.83, 0.13, 40.12], [2.83, 0.13, 37.11], [5.67, 0.13, 37.11], [5.67, 0.13, 34.1], [2.83, 0.13, 34.1], [2.83, 0.14, 31.05], [0.0, 0.13, 30.96], [5.67, 0.09, 28.08], [2.83, 0.15, 28.26]], "largest_force_eV_per_A": 0.049}, "notes_on_the_results": {"warnings": ["Spin–orbit coupling may close or invert PbS's gap, so its edges may be out by a few tenths of an eV.", "The comparison with measurements had no search of the whole zone, and took every spin–orbit shift from r²SCAN, so it doesn't test how the edges of PbS are found here."]}, "run_times": ["structure search with the learned potential PET-MAD and D3 (192 atoms): 316 s on 16 vCPUs (Intel Xeon).", "r²SCAN+rVV10 potentials and edges of a bulk crystal in our DFT code, 2 runs (2 to 8 atoms): 5 to 6 s each on 16 vCPUs (AMD EPYC, Intel Xeon).", "HSE06 band edges of a bulk crystal in our DFT code, 2 runs (2 to 8 atoms): 8 to 10 s each on 16 vCPUs (AMD EPYC, Intel Xeon).", "r²SCAN+rVV10 relaxation of a slab in our DFT code, 3 runs (64 to 192 atoms): 49 to 2,977 s each on 16 vCPUs (Intel Xeon).", "r²SCAN+rVV10 single point of a slab in our DFT code, 3 runs (64 to 192 atoms): 41 to 275 s each on 16 vCPUs (Intel Xeon).", "HSE06 band edges of CuAlO₂, at listed points and over the zone, in our DFT code (8 atoms): 14 s on 16 vCPUs (Intel Xeon).", "HSE06 band edges of PbS, at listed points and over the zone, in our DFT code (2 atoms): 9 s on 16 vCPUs (AMD EPYC).", "HSE06 band edges of PbS over the zone, without and with spin–orbit coupling, each started from r²SCAN, in our DFT code (2 atoms): 54 s on 16 vCPUs (Intel Xeon)."]}